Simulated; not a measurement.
{"formula": "Mg2Ru7O18", "space_group": "P-1", "property": "magnetic ground state among collinear orders", "method": {"name": "r²SCAN", "program": "dft", "known_error": "On oxides and halides that come out as metals without a U in our tests, it told rightly whether a magnet has a net moment or is an antiferromagnet in 25 of 44, and gave moments to 32 of 38 that have no magnetic order. Its competing phases and elements may have used one too. Put on one zero, their energies agreed within 0.13 meV per atom in nine of ten, but about one magnetic run in fifty ended in another state."}, "notes": ["The moments are spins alone, and a site's is that within a sphere whose radius is about 0.4 of its atom's shortest bond. That holds only a third to three quarters of a 4d or 5d ion's spin.", "A label such as Ru1 counts that element's sites, in the structure's order.", "Without a U, r²SCAN can turn an insulating oxide or halide with moments into a metal.", "r²SCAN can give a metal moments that are too large, or that the real one lacks, and can choose the wrong order."], "caution": "Some of these results are doubtful; see the notes after them.", "structure": {"cell": {"a": 6.594, "b": 6.993, "c": 7.544, "alpha": 91.48, "beta": 97.14, "gamma": 115.72}, "sites": [["Mg", "2i", 0.417, 0.6754, 0.0201], ["Ru", "1a", 0, 0, 0], ["Ru", "2i", 0.1661, 0.3768, 0.6945], ["Ru", "2i", 0.2213, 0.8842, 0.6939], ["Ru", "2i", 0.3775, 0.2847, 0.3806], ["O", "2i", 0.0606, 0.2624, 0.9077], ["O", "2i", 0.0777, 0.1356, 0.2473], ["O", "2i", 0.0955, 0.748, 0.4637], ["O", "2i", 0.1578, 0.6252, 0.8094], ["O", "2i", 0.2682, 0.1624, 0.598], ["O", "2i", 0.3079, 0.0387, 0.932], ["O", "2i", 0.3218, 0.5174, 0.4852], ["O", "2i", 0.484, 0.0876, 0.3187], ["O", "2i", 0.4998, 0.4733, 0.1784]], "relaxed_in": "r²SCAN", "starting_structure": "a guess, made by putting other elements into another crystal's structure, and relaxing or resizing it with learned potentials"}, "values": {"magnetic_order": "antiferromagnetic", "kind_of_order_is_decided_in_this_method": true, "net_moment_μB_per_formula_unit": 0.0, "site_moments_μB": {"Ru1": [0.77, -0.77], "Ru2": [0.66, -0.66], "Ru3": [1.0, -1.0], "Ru4": [1.16, -1.16], "O2": [0.1, -0.1], "O3": [0.06, -0.06], "O5": [0.04, -0.04], "O6": [0.09, -0.09], "O8": [0.15, -0.15], "O9": [0.05, -0.05]}, "list_of_orders": [{"order": "the ground state's order (spins opposed in half of the Ru2–Ru4 pairs at 3.04 Å, all of the Ru1–Ru3 pairs at 3.14 Å, all of the Ru3–Ru4 pairs at 3.42 Å, all of the Ru1–Ru2 pairs at 3.46 Å and all of the Ru2–Ru3 pairs at 3.51 Å)", "energy_meV_per_magnetic_atom": -2.2}, {"order": "spins opposed in none of the Ru2–Ru4 pairs at 3.04 Å, none of the Ru1–Ru3 pairs at 3.14 Å, all of the Ru3–Ru4 pairs at 3.42 Å, all of the Ru1–Ru2 pairs at 3.46 Å and all of the Ru2–Ru3 pairs at 3.51 Å", "energy_meV_per_magnetic_atom": 0}, {"order": "spins opposed in half of the Ru2–Ru4 pairs at 3.04 Å, none of the Ru1–Ru3 pairs at 3.14 Å, all of the Ru3–Ru4 pairs at 3.42 Å, all of the Ru1–Ru2 pairs at 3.46 Å and all of the Ru2–Ru3 pairs at 3.51 Å", "energy_meV_per_magnetic_atom": 7.3}]}, "ground_state": {"method": "r²SCAN", "program": "dft", "energy_above_hull_meV_per_atom": 122}, "notes_on_the_results": {"notes": ["By their coarse meshes of k-points, the list's energies can be several meV off.", "Spins are parallel out to 3.05 Å, and opposed in all of the Ru2–Ru4 pairs at 3.08 Å and in all of the Ru4–Ru4 pairs at 3.11 Å. The pairs that O bridges at over 140° are Ru–O–Ru at 3.50 Å (144°), all opposed.", "This is the lowest state found from 47 collinear starts. The list's distances and energies, per Ru, are from rougher runs with fewer k-points, on the structure relaxed from parallel spins. With the two compared states relaxed and with the full k-points, this state lies 10.7 meV per Ru below the state that parallel spins led to. Some spins of a parallel start turned over by themselves, so there is no relaxed parallel state to compare with. The list leaves out further states, from +18.4 up.", "The ground state leaves out spin–orbit coupling, which is strong on Ru, and can change or remove the moments, and with them the order and any gap."]}}